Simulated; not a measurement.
{"material": "amorphous Si₇₉Y₈Sr₇Al₆ oxide", "family": "silicate, aluminate and oxynitride glasses", "design": {"Al": 6, "Mg": 0, "Sr": 7, "La": 0, "Y": 8, "Sc": 0, "Ta": 0, "Ti": 0, "nitrogen": 0}, "nominal_atomic_percent": {"Si": 27.62, "Y": 2.8, "Sr": 2.45, "Al": 2.1, "O": 65.03}, "method": "One small cell of this glass, which a learned potential quenched from the melt. r²SCAN in the DFT code relaxed the atoms without spin, in a cell whose volume the potential had set, and HSE06 was run on the result. A gap lies between a cell's highest filled and lowest empty levels at Γ, so tail and defect states count. The formation energy is from the elements' crystals and O₂ and N₂ molecules, with no correction. The quench is many orders of magnitude faster than any real melt's, and the glass has no hydrogen or pores, so a deposited film may be denser or lighter. This composition may crystallise or unmix when it is really melted.", "check_against_measurements": "None of these values has been checked against measurements.", "atoms_in_the_cell": {"Al": 2, "O": 52, "Si": 22, "Sr": 2, "Y": 2}, "shows_crystalline_order": false, "formation_energy_ev_per_atom": -3.009, "r2scan_gap_ev": 4.694, "hse06_gap_ev": 5.735, "relaxation": {"converged": true, "steps": 9, "energy_change_ev": -0.112, "largest_force_left_ev_per_angstrom": 0.046}, "structure_from_the_learned_potential": {"cubic_cell_side_angstrom": 10.569, "positions_angstrom": {"Al": [[8.103, 1.831, 5.112], [5.857, 5.021, 3.099]], "O": [[0.391, 8.464, 1.766], [9.317, 8.811, 3.89], [1.757, 5.159, 9.415], [2.184, 8.481, 6.253], [2.041, 4.476, 4.554], [4.845, 1.652, 7.86], [3.622, 0.679, 0.093], [3.607, 0.369, 5.807], [3.268, 5.956, 6.317], [1.453, 4.419, 1.365], [8.529, 4.213, 1.877], [7.821, 1.593, 1.98], [7.333, 5.505, 3.814], [9.483, 3.128, 8.709], [3.823, 4.168, 0.18], [9.24, 1.215, 10.393], [8.617, 3.202, 4.221], [7.352, 3.086, 10.469], [2.393, 0.835, 8.177], [6.477, 8.092, 8.267], [1.221, 9.65, 3.964], [7.817, 0.255, 4.425], [0.6, 3.756, 6.692], [7.756, 5.913, 8.825], [5.23, 5.94, 1.798], [7.211, 8.572, 5.618], [4.072, 0.109, 2.813], [6.516, 2.089, 5.883], [2.904, 6.83, 3.845], [6.328, 3.876, 7.8], [6.048, 3.391, 2.369], [1.166, 10.428, 10.329], [8.651, 4.529, 6.733], [3.146, 6.621, 0.445], [5.436, 9.507, 0.876], [6.542, 6.171, 6.521], [10.002, 5.503, 3.627], [1.835, 2.521, 10.084], [9.315, 1.861, 6.419], [7.379, 1.537, 8.418], [8.118, 9.768, 0.971], [7.124, 7.602, 0.316], [6.843, 8.696, 2.965], [3.072, 2.863, 6.413], [4.604, 4.73, 4.295], [5.348, 6.092, 9.721], [2.819, 9.064, 1.237], [10.102, 0.276, 2.248], [4.706, 8.107, 6.3], [1.123, 7.793, 10.018], [1.264, 1.878, 4.853], [3.15, 7.327, 8.473]], "Si": [[2.18, 4.028, 0.003], [2.256, 0.994, 9.827], [7.762, 9.24, 4.228], [8.664, 4.641, 3.49], [8.85, 0.586, 1.263], [6.279, 7.763, 6.669], [6.687, 6.971, 9.469], [4.024, 10.189, 1.277], [2.252, 6.688, 9.641], [10.524, 9.477, 3.02], [6.847, 8.853, 1.325], [7.408, 3.103, 1.529], [7.328, 5.108, 7.463], [3.295, 5.533, 4.762], [8.366, 2.253, 9.497], [9.672, 3.308, 7.098], [4.48, 5.645, 0.436], [1.663, 3.213, 5.576], [6.275, 2.286, 7.479], [3.254, 7.487, 6.884], [3.486, 1.387, 7.044], [1.36, 8.993, 0.518]], "Sr": [[4.665, 2.109, 4.123], [0.646, 0.02, 6.178]], "Y": [[3.277, 9.198, 4.393], [1.153, 6.012, 2.655]]}}, "structure_relaxed_by_dft": {"cubic_cell_side_angstrom": 10.569, "positions_angstrom": {"Al": [[8.101, 1.805, 5.132], [5.853, 5.074, 3.107]], "O": [[0.372, 8.501, 1.721], [9.317, 8.767, 3.835], [1.799, 5.177, 9.384], [2.209, 8.502, 6.232], [2.054, 4.434, 4.562], [4.845, 1.626, 7.878], [3.649, 0.686, 0.103], [3.624, 0.376, 5.771], [3.262, 5.973, 6.317], [1.413, 4.419, 1.326], [8.535, 4.231, 1.915], [7.76, 1.612, 1.979], [7.335, 5.552, 3.814], [9.487, 3.127, 8.719], [3.827, 4.203, 0.231], [9.212, 1.23, 10.414], [8.535, 3.193, 4.241], [7.377, 3.129, 10.48], [2.412, 0.815, 8.163], [6.52, 8.075, 8.269], [1.192, 9.665, 3.937], [7.869, 0.211, 4.443], [0.607, 3.739, 6.716], [7.766, 5.878, 8.833], [5.218, 6.017, 1.821], [7.229, 8.531, 5.605], [4.123, 0.097, 2.8], [6.503, 2.039, 5.894], [2.864, 6.819, 3.842], [6.333, 3.856, 7.797], [6.034, 3.455, 2.351], [1.199, 10.437, 10.299], [8.652, 4.504, 6.721], [3.151, 6.655, 0.424], [5.424, 9.444, 0.843], [6.56, 6.151, 6.536], [9.992, 5.461, 3.741], [1.877, 2.536, 10.052], [9.323, 1.848, 6.429], [7.387, 1.54, 8.429], [8.095, 9.778, 0.988], [7.168, 7.574, 0.327], [6.824, 8.687, 2.958], [3.077, 2.841, 6.407], [4.601, 4.758, 4.296], [5.364, 6.109, 9.74], [2.807, 9.094, 1.255], [10.059, 0.308, 2.261], [4.736, 8.095, 6.303], [1.137, 7.808, 9.993], [1.226, 1.858, 4.882], [3.163, 7.378, 8.461]], "Si": [[2.197, 4.052, 10.558], [2.299, 1.005, 9.813], [7.772, 9.2, 4.212], [8.636, 4.636, 3.531], [8.804, 0.614, 1.281], [6.302, 7.737, 6.675], [6.719, 6.95, 9.472], [4.045, 10.176, 1.268], [2.278, 6.707, 9.624], [10.503, 9.493, 2.982], [6.845, 8.827, 1.314], [7.404, 3.143, 1.54], [7.341, 5.078, 7.468], [3.275, 5.534, 4.764], [8.361, 2.276, 9.508], [9.678, 3.295, 7.106], [4.479, 5.69, 0.463], [1.651, 3.183, 5.595], [6.274, 2.264, 7.483], [3.269, 7.5, 6.868], [3.501, 1.373, 7.028], [1.374, 9.004, 0.496]], "Sr": [[4.622, 2.15, 4.078], [0.604, 10.559, 6.18]], "Y": [[3.24, 9.196, 4.362], [1.085, 5.951, 2.683]]}}, "run_times": ["a learned potential's quench at 7 K/ps in LAMMPS, 4 melts to a run, 4 runs (398 to 401 atoms): 3,019 to 4,697 s each on 4 vCPUs (AMD EPYC, Intel Xeon).", "a learned potential's quench of 6 small cells in LAMMPS (80 atoms): 250 s on 4 vCPUs (AMD EPYC).", "r²SCAN relaxation, 6 runs (80 atoms): 31 to 130 s each on 16 vCPUs (AMD EPYC, Intel Xeon).", "r²SCAN single point, 6 runs (80 atoms): 6 to 15 s each on 16 vCPUs (AMD EPYC, Intel Xeon).", "HSE06 single point, 6 runs (80 atoms): 18 to 25 s each on 16 vCPUs (AMD EPYC, Intel Xeon)."]}